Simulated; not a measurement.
{"material": "amorphous Al₅₇Si₂₅Y₁₈ oxide", "family": "silicate, aluminate and oxynitride glasses", "design": {"Al": 57, "Mg": 0, "Sr": 0, "La": 0, "Y": 18, "Sc": 0, "Ta": 0, "Ti": 0, "nitrogen": 0}, "nominal_atomic_percent": {"Al": 21.71, "Si": 9.52, "Y": 6.86, "O": 61.91}, "method": "One small cell of this glass, which a learned potential quenched from the melt. r²SCAN in the DFT code relaxed the atoms without spin, in a cell whose volume the potential had set, and HSE06 was run on the result. A gap lies between a cell's highest filled and lowest empty levels at Γ, so tail and defect states count. The formation energy is from the elements' crystals and O₂ and N₂ molecules, with no correction. The quench is many orders of magnitude faster than any real melt's, and the glass has no hydrogen or pores, so a deposited film may be denser or lighter. This composition may crystallise or unmix when it is really melted.", "check_against_measurements": "None of these values has been checked against measurements.", "atoms_in_the_cell": {"Al": 17, "O": 49, "Si": 8, "Y": 5}, "shows_crystalline_order": false, "formation_energy_ev_per_atom": -3.182, "r2scan_gap_ev": 4.24, "hse06_gap_ev": 5.325, "relaxation": {"converged": true, "steps": 8, "energy_change_ev": -0.11, "largest_force_left_ev_per_angstrom": 0.028}, "structure_from_the_learned_potential": {"cubic_cell_side_angstrom": 9.996, "positions_angstrom": {"Al": [[0.219, 8.78, 0.996], [0.619, 1.863, 0.321], [8.558, 4.926, 3.728], [1.595, 3.312, 2.922], [3.527, 4.12, 5.182], [2.167, 1.509, 5.585], [3.559, 1.917, 0.724], [8.842, 7.197, 5.182], [3.444, 7.453, 4.67], [6.52, 8.501, 1.026], [0.445, 9.185, 6.964], [5.55, 1.93, 5.841], [1.049, 6.386, 2.846], [5.684, 5.282, 0.378], [7.561, 0.151, 5.954], [7.876, 3.572, 1.181], [8.511, 6.571, 0.778]], "O": [[0.81, 7.569, 7.776], [3.296, 4.082, 7.01], [8.852, 2.993, 7.965], [1.259, 2.706, 8.915], [7.078, 8.539, 2.742], [9.892, 9.46, 2.71], [1.903, 2.251, 1.481], [6.674, 6.709, 0.613], [6.275, 0.655, 7.163], [0.211, 0.227, 9.892], [1.772, 0.437, 4.272], [6.967, 2.953, 2.605], [8.797, 9.714, 7.256], [0.126, 8.535, 5.26], [6.453, 0.976, 4.664], [8.672, 6.381, 6.744], [9.864, 3.18, 3.548], [2.426, 2.981, 4.442], [8.96, 2.256, 0.854], [1.961, 7.817, 3.648], [7.389, 6.284, 4.237], [8.974, 5.866, 9.19], [9.849, 6.103, 4.161], [4.516, 2.119, 2.151], [8.438, 8.401, 0.323], [1.736, 0.341, 6.959], [6.897, 4.075, 9.822], [0.771, 4.965, 7.579], [5.109, 4.677, 1.918], [4.842, 5.272, 8.712], [5.717, 3.308, 7.11], [6.787, 0.298, 0.811], [5.025, 7.644, 4.078], [0.649, 2.71, 6.168], [4.109, 2.819, 9.32], [3.869, 1.523, 6.093], [4.754, 8.437, 1.172], [3.56, 8.014, 8.879], [3.515, 0.38, 9.848], [1.876, 4.947, 2.515], [0.068, 7.033, 1.552], [2.006, 8.554, 1.002], [3.205, 5.818, 5.207], [8.868, 1.172, 4.99], [8.3, 3.908, 5.292], [5.073, 3.495, 4.437], [8.447, 5.05, 1.93], [3.421, 8.186, 6.254], [7.45, 8.456, 5.252]], "Si": [[3.436, 8.775, 0.349], [0.422, 3.322, 7.726], [6.583, 7.711, 4.02], [5.348, 3.326, 2.788], [4.455, 3.756, 8.096], [9.368, 2.695, 5.048], [0.94, 9.142, 3.918], [9.816, 6.291, 7.901]], "Y": [[3.895, 9.874, 7.584], [2.974, 6.445, 7.48], [7.722, 0.763, 2.815], [8.095, 0.595, 9.146], [7.447, 4.552, 7.664]]}}, "structure_relaxed_by_dft": {"cubic_cell_side_angstrom": 9.996, "positions_angstrom": {"Al": [[0.219, 8.766, 0.992], [0.621, 1.861, 0.293], [8.564, 4.936, 3.714], [1.617, 3.314, 2.903], [3.544, 4.136, 5.17], [2.192, 1.515, 5.564], [3.562, 1.897, 0.731], [8.874, 7.204, 5.164], [3.429, 7.461, 4.663], [6.44, 8.475, 1.071], [0.446, 9.215, 6.974], [5.554, 1.904, 5.862], [1.067, 6.38, 2.82], [5.687, 5.282, 0.4], [7.566, 0.156, 5.979], [7.878, 3.554, 1.176], [8.507, 6.593, 0.767]], "O": [[0.811, 7.597, 7.804], [3.339, 4.107, 6.996], [8.838, 3.099, 7.916], [1.226, 2.715, 8.878], [7.082, 8.5, 2.74], [9.891, 9.451, 2.711], [1.894, 2.249, 1.456], [6.676, 6.721, 0.579], [6.251, 0.627, 7.16], [0.241, 0.217, 9.879], [1.8, 0.432, 4.257], [6.959, 2.908, 2.585], [8.797, 9.718, 7.269], [0.154, 8.549, 5.268], [6.445, 0.955, 4.67], [8.681, 6.403, 6.74], [9.897, 3.178, 3.536], [2.449, 2.988, 4.429], [8.941, 2.229, 0.805], [1.962, 7.819, 3.618], [7.41, 6.292, 4.241], [8.956, 5.876, 9.171], [9.872, 6.094, 4.15], [4.481, 2.152, 2.171], [8.46, 8.421, 0.314], [1.74, 0.369, 6.955], [6.893, 4.077, 9.827], [0.803, 5.018, 7.588], [5.137, 4.698, 1.946], [4.845, 5.257, 8.734], [5.743, 3.288, 7.14], [6.713, 0.251, 0.841], [5.036, 7.643, 4.134], [0.649, 2.738, 6.158], [4.098, 2.802, 9.314], [3.871, 1.537, 6.113], [4.691, 8.345, 1.226], [3.567, 8.007, 8.884], [3.532, 0.342, 9.887], [1.898, 4.943, 2.479], [0.055, 7.021, 1.547], [1.986, 8.508, 0.997], [3.186, 5.827, 5.197], [8.858, 1.195, 5.004], [8.297, 3.915, 5.25], [5.091, 3.51, 4.443], [8.428, 5.043, 1.924], [3.381, 8.186, 6.252], [7.484, 8.47, 5.241]], "Si": [[3.415, 8.741, 0.361], [0.418, 3.373, 7.698], [6.589, 7.704, 4.048], [5.356, 3.335, 2.798], [4.468, 3.743, 8.106], [9.377, 2.71, 5.025], [0.955, 9.147, 3.909], [9.816, 6.323, 7.9]], "Y": [[3.874, 9.882, 7.599], [2.957, 6.447, 7.477], [7.686, 0.728, 2.834], [8.101, 0.504, 9.225], [7.419, 4.605, 7.69]]}}, "run_times": ["a learned potential's quench at 7 K/ps in LAMMPS, 4 melts to a run, 4 runs (399 atoms): 4,275 to 4,366 s each on 4 vCPUs (AMD EPYC).", "a learned potential's quench of 6 small cells in LAMMPS (79 atoms): 254 s on 4 vCPUs (AMD EPYC).", "r²SCAN relaxation, 6 runs (79 to 81 atoms): 23 to 87 s each on 16 vCPUs (Intel Xeon).", "r²SCAN single point, 6 runs (79 to 81 atoms): 6 to 14 s each on 16 vCPUs (AMD EPYC, Intel Xeon).", "HSE06 single point, 6 runs (79 to 81 atoms): 16 to 29 s each on 16 vCPUs (AMD EPYC, Intel Xeon)."]}